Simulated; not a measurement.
{"series": "Pairs of a vacancy of As with a defect on a site of As in zinc-blende GaAs, at the charge -1", "what_changes": "the partner", "about": "These values are gathered from the members' own records, and the series may have further members that aren't given here. A pair of members is compared in the methods that have both. The methods disagree on it if two put it in opposite orders, each by more than any stated margin, and it's otherwise too close to tell if one is within that margin. Signs are counted likewise. A percentage is null where the mean size is within the margin. Agreement between methods doesn't show that they're right.", "quantities": [{"quantity": "the relaxation volume with the Fermi level tied to the valence band's edge, in Å³", "methods_and_checks": ["Plane-wave PAW DFT, from supercells' stresses, with each method on its own lattice. Against measurements, and as a share of their mean size, HSE06 missed the volumes of 12 dopants in Si, Ge, GaAs and diamond by 20% on average, the pressure shifts of 16 levels in Si, Ge, GaAs and InP by 19%, and the traceless dipoles of 6 defects in Si and diamond by 26%, with every clear sign right. Most of those levels' shifts are largely the band's own. No other host was checked, and so no oxide or nitride."], "members": [{"member": "Ga on a site of As", "HSE06": -4.3, "DD-r²SCAN": -5.2, "r²SCAN": -5.8}, {"member": "N on a site of As", "HSE06": -53.1, "DD-r²SCAN": -51.8, "r²SCAN": -51.9}], "agreement": {"margin": 0.7, "all methods": {"on_each_member's_sign": {"agree": 2, "disagree": 0}, "on_each_pair's_order": {"agree": 1, "disagree": 0}}, "DD-r²SCAN against HSE06": {"on_each_member's_sign": {"agree": 2, "disagree": 0}, "on_each_pair's_order": {"agree": 1, "disagree": 0}, "mean_difference": 0.2, "mean_absolute_difference_as_percent_of_the_mean_size": 3.8, "mean_absolute_difference_in_changes_between_members_as_percent_of_their_mean_size": 4.5}, "r²SCAN against HSE06": {"on_each_member's_sign": {"agree": 2, "disagree": 0}, "on_each_pair's_order": {"agree": 1, "disagree": 0}, "mean_difference": -0.15, "mean_absolute_difference_as_percent_of_the_mean_size": 4.7, "mean_absolute_difference_in_changes_between_members_as_percent_of_their_mean_size": 5.5}}}]}